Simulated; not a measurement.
{"formula": "Fr3ZnF6", "space_group": "Fm-3m", "property": "magnetic ground state among collinear orders", "method": {"name": "r²SCAN", "program": "dft", "known_error": "On oxides and halides that come out as metals without a U in our tests, it told rightly whether a magnet has a net moment or is an antiferromagnet in 25 of 44, and gave moments to 32 of 38 that have no magnetic order."}, "notes": ["The moments are spins alone, and a site's is that within a sphere whose radius is about 0.4 of its atom's shortest bond.", "A label such as Fr1 counts that element's sites, in the structure's order.", "The values with spin–orbit coupling rest on a further run, with no atom moved and the spins started along c. All the others leave it out.", "Nearly all the compounds of Fr from which the hull is built are copies of like elements' compounds, so a missing competing phase is likelier than usual.", "Without a U, r²SCAN can turn an insulating oxide or halide with moments into a metal.", "r²SCAN can give a metal moments that are too large, or that the real one lacks, and can choose the wrong order."], "caution": "Some of these results are doubtful; see the notes after them.", "values": {"magnetic_order": "ferromagnetic", "kind_of_order_is_decided_in_this_method": false, "net_moment_μB_per_formula_unit": 1.0, "magnetisation_T": 0.054, "site_moments_μB": {"Fr1": 0.06, "Zn": 0.25, "F": 0.12}, "spin_polarisation_at_fermi_level_percent": -100, "whole_band_gap_of_the_insulating_spin_eV": 5.98, "with_spin_orbit": {"sizes_of_spin_moments_μB": {"Zn": 0.23}, "net_spin_moment_μB_per_formula_unit": 0.94}, "without_it_on_the_same_k_points": {"sizes_of_spin_moments_μB": {"Zn": 0.25}, "net_spin_moment_μB_per_formula_unit": 1.0}, "list_of_orders": [{"order": "parallel spins", "energy_meV_per_magnetic_atom": 0}, {"order": "spins opposed in 2/3 of the Zn–Zn pairs at 6.74 Å", "energy_meV_per_magnetic_atom": 1.5}, {"order": "spins opposed in 1/4 of the Zn–Zn pairs at 6.74 Å", "energy_meV_per_magnetic_atom": 24}, {"order": "spins opposed in half of the Zn–Zn pairs at 6.74 Å", "energy_meV_per_magnetic_atom": 80}]}, "structure": {"cell": {"a": 9.532}, "sites": [["Fr", "4a", 0, 0, 0], ["Fr", "8c", 0.25, 0.25, 0.25], ["Zn", "4b", 0.5, 0.5, 0.5], ["F", "24e", 0.2952, 0, 0]], "relaxed_in": "r²SCAN", "starting_structure": "a guess, made by putting other elements into another crystal's structure, with its cell estimated from like compounds, by learned potentials and a fit to DFT's volumes"}, "ground_state": {"method": "r²SCAN", "program": "dft", "energy_above_hull_meV_per_atom": 0}, "notes_on_the_results": {"notes": ["By their coarse meshes of k-points, the list's energies can be several meV off.", "The polarisation is averaged over about 0.1 eV, and is negative since it favours the minority spin.", "The crystal's relaxation began in space group C2/m with 10 atoms in the primitive cell, and ended within 0.03 Å of the higher symmetry of space group Fm-3m.", "The magnetic order is undecided, since the lowest states are too close to rank with confidence. One of them has opposed spins and no net moment, and the values are for another.", "This is the lowest state found from five collinear starts. The list's distances and energies, per Zn, are from rougher runs with fewer k-points, on the structure relaxed from parallel spins. With the two compared states relaxed and with the full k-points, the best other state lies 1.5 meV per Zn higher. The list leaves out the state without moments, which lies at +115.", "It is a half-metal, with its gap in the majority spin."]}}